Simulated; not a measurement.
{"material": "Pm-3m ThRh₃(111) on Fm-3m Mg₂Ge(111)", "family": "metals on semiconductors and insulators", "design": {"substrate": "Mg2Ge", "film": "ThRh3", "fit": 1}, "method": "One abrupt interface between two stoichiometric slabs in vacuum, at 0 K, with the film strained to the substrate. Indices are on the axes of each space group's standard setting. Each crystal was relaxed beforehand in r²SCAN+rVV10 in VASP. The learned potential PET-MAD ranked its faces and endings, and with D3 chose the arrangement, and but for magnetic metals and some other magnets set the film's thinning and inner displacements and each slab's far face, which DFT holds as they are. r²SCAN+rVV10 in our DFT code (PAW, 480 eV, dipole correction) relaxed up to 6 Å on each side of the interface, and the same atoms of each slab alone, for up to three pairs of endings. The values are those of the pair with the highest work of separation less the cost of its two cuts, which is the potential's less what the bare slabs gain in DFT. Band edges are those of the unstrained bulk crystals in HSE06, plus any spin–orbit shift from r²SCAN in VASP, lined up by the atoms' potentials in each slab's middle, and followed to the interface along any field there.", "check_against_measurements": {"summary": "The barriers were compared with published measurements on 249 pairs, whatever face was measured and with a pair's two barriers related by its measured gap, and were 0.45 eV off for electrons and 0.53 for holes (root mean square), with the largest misses on wide gaps. Their differences between two substrates under one metal beat predicting none, though for electrons only narrowly without the gaps of over 5 eV, but those between two metals on one substrate didn't: they were 0.44 eV off against 0.38, though 70% of those measured at 0.2 eV or more had the right sign. The works were compared with those of 62 pairs, mostly from liquid drops on ceramics or glass and then raised by 28% (the median by which the solid metals' calculated surface energies exceed their liquids' measured surface tensions), and were 0.76 J/m² too high on average, most of all on nitrides, SiC and diamond, and their differences were worse than predicting none (1.04 against 0.54 J/m²). The dipole is unchecked. Where two metals' barriers were calculated to differ by 0.65 eV or more, the measured difference was typically a third of that, so a ranking of metals is the calculation's, and may not hold in real contacts. The 25 electron barriers that were calculated at 0.6 eV or less, with 1.5 eV or more for holes, were 0.5 eV too low on average. About a fifth of the library was added after this comparison: most of its magnets, ordered alloys and semimetals, every crystal of over 24 atoms, and those with Pr, Nd or a noble gas. Eleven electron barriers with those metals, seven of them Cr's, were then 0.77 eV off, or 0.43 without Cr on BN, which was 2.2 eV too low. Three more were stopped unfinished.", "properties": {"electron barrier": {"bar": "missed, with an error in a change of substrate of 0.63 eV, against a bar of 0.40 and 1.31 for predicting no change", "least_change_taken_as_resolved": "0.65 eV"}, "hole barrier": {"bar": "missed, with an error in a change of substrate of 0.80 eV, against a bar of 0.40 and 1.71 for predicting no change", "least_change_taken_as_resolved": "0.8 eV"}}, "failed": {"a barrier's change between two metals on one substrate": "an error of 0.44 eV, against a bar of 0.40 and 0.38 for predicting no change", "work of separation": "an error in a change of 1.04 J/m², against a bar of 0.45 and 0.54 for predicting no change"}}, "known_limit": "Against measurements of liquid metals on crystals with a gap, this method's works of separation did worse than predicting no change. They are those of ideal, clean faces, and can be many times the measured ones, above all on diamond, SiC and nitrides. Our DFT code often warns that a k-mesh, which is shifted off Γ, lacks the crystal's symmetry. For 107 bulk crystals with that warning, the HSE06 gaps were within 0.1 eV of VASP's. Its effect on the slabs is untested.", "warnings": ["Nothing tests how far the two crystals would react in time, or whether this interface could be grown. Other faces, endings or oxygen contents can give very different values."], "caution": "Some of these results are doubtful; see the notes after them.", "substrate": {"formula": "Mg2Ge", "space_group": "Fm-3m", "lattice_lengths_A": [6.343, 6.343, 6.343], "face": "(111)", "cells_in_the_ending": 1, "outer_planes_before_relaxing": "Mg, Ge at 0.9 Å, Mg at 1.8 Å", "on_the_relaxed_bare_face": "each element's outermost atom lies at a depth of 0.0 Å for Mg and 0.7 Å for Ge", "hse06_gap_eV": 0.42, "r2scan_rvv10_gap_without_spin_orbit_coupling_eV": 0.39, "spin_orbit_coupling_included": true, "bare_ionisation_energy_eV": 3.28, "bare_electron_affinity_eV": 2.86}, "film": {"formula": "ThRh3", "space_group": "Pm-3m", "lattice_lengths_A": [4.095, 4.095, 4.095], "face": "(111)", "cells_in_the_ending": 1, "outer_planes_before_relaxing": "ThRh₃, ThRh₃ at 2.4 Å", "on_the_relaxed_bare_face": "each element's outermost atom lies at a depth of 0.0 Å for Th and 0.1 Å for Rh", "note": "The lattice lengths are the unstrained crystal's, and the bare levels the strained film's.", "bare_work_function_eV": 3.93}, "fit": "4 cells of ThRh₃(111) on 7 of Mg₂Ge(111), with [1-10] along [2-31], in 121.9 Å² and 227 atoms; the film is strained by +2.5% and +2.5% in the plane and −1.9% along its normal", "values": {"electron_barrier_eV": -0.01, "hole_barrier_eV": 0.43, "work_of_separation_J_per_m2": 2.06, "shortest_distance_across_A": 2.5, "interface_dipole_eV": 1.08}, "standard_errors": {"electron_barrier_eV": 0.2, "hole_barrier_eV": 0.2, "interface_dipole_eV": 0.2}, "definitions": {"electron_barrier_eV": "The substrate's conduction edge less the Fermi level.", "hole_barrier_eV": "The Fermi level less the substrate's valence edge.", "work_of_separation_J_per_m2": "The energy to part the interface into two relaxed slabs, with the film still strained.", "shortest_distance_across_A": "The shortest distance between an atom of the substrate and one of the film.", "interface_dipole_eV": "How far joining raises the film's levels against the substrate's, from where a common vacuum level puts them.", "standard_errors": "Rough allowances for tied endings, a field in a slab, charge in r²SCAN's bands or a semimetal's gap on the k-mesh. They aren't statistical, and leave out the method's own error."}, "search": ["the learned potential PET-MAD, with D3's dispersion, relaxed 32 placings, and has a work of separation of 2.25 J/m² for this one", "Mg₂Ge ends, before relaxing and in one cell of its face, in Mg, Ge at 0.9 Å, Mg at 1.8 Å", "ThRh₃ ends, before relaxing and in one cell of its face, in ThRh₃, ThRh₃ at 2.4 Å"], "other_endings": [], "bonding": "shortest distance across 2.50 Å (Rh–Mg, the film's atom first); contacts within 1.17 times their covalent radii and 0.7 Å of both atoms' shortest: Rh–Mg 17.2 per nm² at 2.50–2.89 Å, Rh–Ge 12.3 per nm² at 2.53–2.72 Å, Th–Mg 3.3 per nm² at 3.10–3.37 Å, Th–Ge 3.3 per nm² at 3.23–3.28 Å", "structure": {"cell_A": [[-2.242, 11.652, 0.0], [-8.97, -7.768, 0.0], [0.0, 0.0, 48.0]], "symbols": "Mg Ge Mg Mg Ge Mg Mg Ge Mg Mg Ge Mg Mg Ge Mg Mg Ge Mg Mg Ge Mg Mg Ge Mg Mg Ge Mg Mg Ge Mg Mg Ge Mg Mg Ge Mg Mg Ge Mg Mg Ge Mg Mg Ge Mg Mg Ge Mg Mg Ge Mg Mg Ge Mg Mg Ge Mg Mg Ge Mg Mg Ge Mg Mg Ge Mg Mg Ge Mg Mg Ge Mg Mg Ge Mg Mg Ge Mg Mg Ge Mg Mg Ge Mg Mg Ge Mg Mg Ge Mg Mg Ge Mg Mg Ge Mg Mg Ge Mg Mg Ge Mg Mg Ge Mg Mg Ge Mg Mg Ge Mg Mg Ge Mg Mg Ge Mg Mg Ge Mg Mg Ge Mg Mg Ge Mg Mg Ge Mg Mg Ge Mg Mg Ge Mg Mg Ge Mg Mg Ge Mg Mg Ge Mg Mg Ge Mg Th Rh Rh Rh Th Rh Rh Rh Th Rh Rh Rh Th Rh Rh Rh Th Rh Rh Rh Th Rh Rh Rh Th Rh Rh Rh Th Rh Rh Rh Th Rh Rh Rh Th Rh Rh Rh Th Rh Rh Rh Th Rh Rh Rh Th Rh Rh Rh Th Rh Rh Rh Th Rh Rh Rh Th Rh Rh Rh Th Rh Rh Rh Th Rh Rh Rh Th Rh Rh Rh Th Rh Rh Rh", "substrate_atoms": 147, "positions_from_the_learned_potential_A": [[-6.73, -1.29, 6.72], [-6.73, -3.88, 7.42], [-4.48, -2.59, 8.42], [-6.73, -3.88, 10.22], [-4.48, -2.59, 11.16], [-6.73, -1.29, 12.06], [-4.48, -2.59, 13.89], [-6.73, -1.29, 14.81], [-6.73, -3.88, 15.72], [-6.73, -1.29, 17.55], [-6.73, -3.88, 18.47], [-4.48, -2.59, 19.38], [-6.73, -3.88, 21.21], [-4.48, -2.59, 22.13], [-6.73, -1.29, 23.05], [-4.48, -2.59, 24.88], [-6.72, -1.26, 25.75], [-6.73, -3.88, 26.53], [-6.66, -1.35, 28.4], [-6.73, -3.89, 29.13], [-4.48, -2.85, 30.05], [-8.97, 2.59, 6.72], [-8.97, -0.0, 7.42], [-6.73, 1.3, 8.42], [-8.97, -0.0, 10.22], [-6.73, 1.29, 11.16], [-8.97, 2.59, 12.06], [-6.73, 1.29, 13.89], [-8.97, 2.59, 14.81], [-8.97, -0.0, 15.72], [-8.97, 2.59, 17.55], [-8.97, -0.0, 18.47], [-6.73, 1.29, 19.38], [-8.97, -0.0, 21.21], [-6.73, 1.29, 22.13], [-8.97, 2.59, 23.05], [-6.73, 1.29, 24.88], [-8.99, 2.6, 25.84], [-8.94, 0.03, 26.76], [-9.18, 2.62, 28.62], [-8.93, 0.14, 29.62], [-6.56, 1.38, 29.54], [-4.49, 2.59, 6.72], [-4.49, -0.0, 7.42], [-2.24, 1.3, 8.42], [-4.48, -0.0, 10.22], [-2.24, 1.29, 11.16], [-4.48, 2.59, 12.06], [-2.24, 1.29, 13.89], [-4.48, 2.59, 14.81], [-4.48, -0.0, 15.72], [-4.48, 2.59, 17.55], [-4.48, -0.0, 18.47], [-2.24, 1.29, 19.38], [-4.48, -0.0, 21.21], [-2.24, 1.29, 22.13], [-4.48, 2.59, 23.05], [-2.24, 1.29, 24.88], [-4.49, 2.59, 25.7], [-4.44, -0.0, 26.77], [-4.49, 2.59, 28.28], [-4.51, -0.21, 29.75], [-2.41, 1.39, 29.54], [-6.73, 6.47, 6.72], [-6.73, 3.88, 7.42], [-4.48, 5.18, 8.42], [-6.73, 3.88, 10.22], [-4.48, 5.18, 11.16], [-6.73, 6.47, 12.06], [-4.48, 5.18, 13.89], [-6.73, 6.47, 14.81], [-6.73, 3.88, 15.72], [-6.73, 6.47, 17.55], [-6.73, 3.88, 18.47], [-4.48, 5.18, 19.38], [-6.73, 3.88, 21.21], [-4.48, 5.18, 22.13], [-6.73, 6.47, 23.05], [-4.48, 5.18, 24.88], [-6.71, 6.44, 25.75], [-6.76, 3.84, 26.77], [-6.81, 6.43, 28.39], [-6.91, 4.0, 29.75], [-4.49, 4.97, 29.56], [-8.97, -5.18, 6.72], [-0.0, -0.0, 7.42], [-8.97, 5.18, 8.42], [-11.21, 3.88, 10.22], [-8.97, 5.18, 11.16], [-8.97, -5.18, 12.06], [-8.97, 5.18, 13.89], [-8.97, -5.18, 14.81], [0.0, 0.0, 15.72], [-8.97, -5.18, 17.55], [0.0, 0.0, 18.47], [-8.97, 5.18, 19.38], [0.0, 0.0, 21.21], [-8.97, 5.18, 22.13], [-8.97, -5.18, 23.05], [-8.97, 5.18, 24.88], [-9.01, -5.18, 25.75], [-0.04, 0.01, 26.76], [-8.96, -5.1, 28.4], [-0.15, -0.04, 29.62], [-9.21, 5.3, 30.05], [-2.24, 6.47, 6.72], [-2.24, 3.88, 7.42], [-8.97, -2.59, 8.42], [-2.24, 3.88, 10.22], [-8.97, -2.59, 11.16], [-2.24, 6.47, 12.06], [-8.97, -2.59, 13.89], [-2.24, 6.47, 14.81], [-2.24, 3.88, 15.72], [-2.24, 6.47, 17.55], [-2.24, 3.88, 18.47], [-8.97, -2.59, 19.38], [-2.24, 3.88, 21.21], [-8.97, -2.59, 22.13], [-2.24, 6.47, 23.05], [-8.97, -2.59, 24.88], [-2.23, 6.48, 25.84], [-2.26, 3.93, 26.77], [-2.11, 6.63, 28.62], [-2.05, 3.97, 29.75], [-8.75, -2.45, 30.05], [-2.24, -1.29, 6.72], [-4.49, 7.77, 7.42], [-2.24, 9.06, 8.42], [-4.48, 7.77, 10.22], [-2.24, 9.06, 11.16], [-2.24, -1.29, 12.06], [-2.24, 9.06, 13.89], [-2.24, -1.29, 14.81], [-4.48, 7.77, 15.72], [-2.24, -1.29, 17.55], [-4.48, 7.77, 18.47], [-2.24, 9.06, 19.38], [-4.48, 7.77, 21.21], [-2.24, 9.06, 22.13], [-2.24, -1.29, 23.05], [-2.24, 9.06, 24.88], [-2.24, -1.32, 25.85], [-4.48, 7.73, 26.76], [-2.17, -1.49, 28.62], [-4.39, 7.65, 29.62], [-2.25, 9.06, 30.96], [-6.73, 5.18, 41.28], [-3.4, 1.34, 41.16], [-3.95, 4.14, 41.16], [-6.1, 2.28, 41.16], [-7.85, 1.94, 38.97], [-5.63, 3.91, 38.96], [-5.06, 0.94, 38.95], [-8.38, 4.86, 38.96], [-4.49, 2.59, 36.66], [-7.85, 6.48, 36.66], [-7.29, 3.56, 36.66], [-5.05, 5.51, 36.66], [-6.61, 5.23, 34.38], [-3.38, 1.3, 34.29], [-3.92, 4.2, 34.29], [-6.17, 2.29, 34.3], [-7.96, 1.97, 32.18], [-5.56, 3.71, 31.86], [-6.2, 6.3, 30.97], [-8.09, 4.87, 32.21], [-5.61, -0.64, 41.28], [-4.53, 7.16, 41.16], [-2.83, -1.69, 41.16], [-4.98, -3.54, 41.16], [-6.73, -3.88, 38.97], [-4.51, -1.91, 38.96], [-6.18, 6.77, 38.95], [-7.26, -0.96, 38.96], [-5.61, 8.42, 36.66], [-6.73, 0.65, 36.66], [-6.17, -2.26, 36.66], [-3.93, -0.32, 36.66], [-5.7, -0.56, 34.38], [-4.41, 7.13, 34.4], [-2.78, -1.65, 34.33], [-5.0, -3.51, 34.31], [-6.72, -3.88, 32.27], [-4.65, -1.65, 32.2], [-4.92, 1.12, 31.85], [-6.86, -0.73, 30.97], [-2.25, 9.07, 41.28], [-7.89, -2.55, 41.16], [-8.44, 0.26, 41.16], [-1.62, 6.17, 41.16], [-3.37, 5.83, 38.97], [-10.12, 0.03, 38.96], [-9.55, -2.94, 38.95], [-3.89, 8.75, 38.96], [-8.97, -1.29, 36.66], [-3.37, 10.36, 36.66], [-2.8, 7.45, 36.66], [-9.53, 1.62, 36.66], [-2.24, 9.07, 34.33], [-7.9, -2.56, 34.31], [-8.45, 0.38, 34.4], [-1.67, 6.19, 34.34], [-3.28, 5.91, 32.18], [-9.42, -0.54, 32.07], [-10.52, 3.76, 32.07], [-4.75, 8.41, 32.07], [-1.12, 3.24, 41.28], [-9.01, 3.28, 41.16], [-7.31, -5.57, 41.16], [-0.5, 0.34, 41.16], [-2.24, 0.0, 38.97], [-9.0, -5.8, 38.96], [-10.67, 2.88, 38.95], [-2.77, 2.92, 38.96], [-10.09, 4.54, 36.66], [-2.24, 4.54, 36.66], [-1.68, 1.62, 36.66], [-8.41, -4.2, 36.66], [-1.14, 3.12, 34.39], [-9.01, 3.23, 34.34], [-7.28, -5.56, 34.31], [-0.6, 0.27, 34.4], [-2.21, -0.09, 32.18], [-0.43, 2.19, 30.98], [-9.69, -3.21, 32.21], [-3.01, 2.97, 31.84]], "relaxed_positions_A": [[-6.73, -1.29, 6.72], [-6.73, -3.88, 7.42], [-4.48, -2.59, 8.42], [-6.73, -3.88, 10.22], [-4.48, -2.59, 11.16], [-6.73, -1.29, 12.06], [-4.48, -2.59, 13.89], [-6.73, -1.29, 14.81], [-6.73, -3.88, 15.72], [-6.73, -1.29, 17.55], [-6.73, -3.88, 18.47], [-4.48, -2.59, 19.38], [-6.73, -3.88, 21.21], [-4.48, -2.59, 22.13], [-6.73, -1.29, 23.05], [-4.48, -2.59, 24.88], [-6.71, -1.26, 25.77], [-6.73, -3.88, 26.56], [-6.61, -1.32, 28.43], [-6.73, -3.87, 29.17], [-4.47, -2.92, 30.14], [-8.97, 2.59, 6.72], [-8.97, -0.0, 7.42], [-6.73, 1.3, 8.42], [-8.97, -0.0, 10.22], [-6.73, 1.29, 11.16], [-8.97, 2.59, 12.06], [-6.73, 1.29, 13.89], [-8.97, 2.59, 14.81], [-8.97, 0.0, 15.72], [-8.97, 2.59, 17.55], [-8.97, 0.0, 18.47], [-6.73, 1.29, 19.38], [-8.97, 0.0, 21.21], [-6.73, 1.29, 22.13], [-8.97, 2.59, 23.05], [-6.73, 1.29, 24.88], [-8.99, 2.6, 25.86], [-8.94, 0.03, 26.81], [-9.12, 2.67, 28.67], [-8.9, 0.18, 29.69], [-6.44, 1.45, 29.64], [-4.49, 2.59, 6.72], [-4.49, -0.0, 7.42], [-2.24, 1.3, 8.42], [-4.48, -0.0, 10.22], [-2.24, 1.29, 11.16], [-4.48, 2.59, 12.06], [-2.24, 1.29, 13.89], [-4.48, 2.59, 14.81], [-4.48, 0.0, 15.72], [-4.48, 2.59, 17.55], [-4.48, 0.0, 18.47], [-2.24, 1.29, 19.38], [-4.48, 0.0, 21.21], [-2.24, 1.29, 22.13], [-4.48, 2.59, 23.05], [-2.24, 1.29, 24.88], [-4.48, 2.59, 25.61], [-4.43, -0.01, 26.76], [-4.48, 2.59, 28.11], [-4.47, -0.29, 29.99], [-2.52, 1.48, 29.65], [-6.73, 6.47, 6.72], [-6.73, 3.88, 7.42], [-4.48, 5.18, 8.42], [-6.73, 3.88, 10.22], [-4.48, 5.18, 11.16], [-6.73, 6.47, 12.06], [-4.48, 5.18, 13.89], [-6.73, 6.47, 14.81], [-6.73, 3.88, 15.72], [-6.73, 6.47, 17.55], [-6.73, 3.88, 18.47], [-4.48, 5.18, 19.38], [-6.73, 3.88, 21.21], [-4.48, 5.18, 22.13], [-6.73, 6.47, 23.05], [-4.48, 5.18, 24.88], [-6.71, 6.44, 25.77], [-6.76, 3.84, 26.76], [-6.81, 6.38, 28.44], [-7.0, 4.03, 30.02], [-4.5, 4.84, 29.66], [-8.97, -5.18, 6.72], [-0.0, -0.0, 7.42], [-8.97, 5.18, 8.42], [-11.21, 3.88, 10.22], [-8.97, 5.18, 11.16], [-8.97, -5.18, 12.06], [-8.97, 5.18, 13.89], [-8.97, -5.18, 14.81], [0.0, 0.0, 15.72], [-8.97, -5.18, 17.55], [0.0, 0.0, 18.47], [-8.97, 5.18, 19.38], [0.0, 0.0, 21.21], [-8.97, 5.18, 22.13], [-8.97, -5.18, 23.05], [-8.97, 5.18, 24.88], [-9.0, -5.18, 25.77], [-0.03, 0.01, 26.81], [-9.0, -5.05, 28.44], [-0.18, -0.03, 29.69], [-9.27, 5.34, 30.14], [-2.24, 6.47, 6.72], [-2.24, 3.88, 7.42], [-8.97, -2.59, 8.42], [-2.24, 3.88, 10.22], [-8.97, -2.59, 11.16], [-2.24, 6.47, 12.06], [-8.97, -2.59, 13.89], [-2.24, 6.47, 14.81], [-2.24, 3.88, 15.72], [-2.24, 6.47, 17.55], [-2.24, 3.88, 18.47], [-8.97, -2.59, 19.38], [-2.24, 3.88, 21.21], [-8.97, -2.59, 22.13], [-2.24, 6.47, 23.05], [-8.97, -2.59, 24.88], [-2.23, 6.48, 25.86], [-2.26, 3.93, 26.76], [-2.1, 6.57, 28.68], [-1.98, 4.05, 30.02], [-8.68, -2.4, 30.14], [-2.24, -1.29, 6.72], [-4.49, 7.77, 7.42], [-2.24, 9.06, 8.42], [-4.48, 7.77, 10.22], [-2.24, 9.06, 11.16], [-2.24, -1.29, 12.06], [-2.24, 9.06, 13.89], [-2.24, -1.29, 14.81], [-4.48, 7.77, 15.72], [-2.24, -1.29, 17.55], [-4.48, 7.77, 18.47], [-2.24, 9.06, 19.38], [-4.48, 7.77, 21.21], [-2.24, 9.06, 22.13], [-2.24, -1.29, 23.05], [-2.24, 9.06, 24.88], [-2.24, -1.31, 25.86], [-4.47, 7.73, 26.81], [-2.22, -1.46, 28.68], [-4.37, 7.63, 29.69], [-2.24, 9.07, 31.05], [-6.73, 5.18, 41.41], [-3.4, 1.33, 41.3], [-3.95, 4.13, 41.3], [-6.1, 2.28, 41.3], [-7.85, 1.94, 39.11], [-5.63, 3.91, 39.09], [-5.06, 0.93, 39.09], [-8.37, 4.86, 39.09], [-4.48, 2.59, 36.8], [-7.85, 6.47, 36.8], [-7.29, 3.56, 36.8], [-5.04, 5.5, 36.8], [-6.61, 5.23, 34.45], [-3.37, 1.29, 34.46], [-3.92, 4.21, 34.46], [-6.16, 2.27, 34.46], [-7.95, 1.9, 32.31], [-5.56, 3.73, 32.09], [-6.22, 6.26, 31.0], [-8.14, 4.84, 32.31], [-5.61, -0.65, 41.41], [-4.52, 7.16, 41.3], [-2.83, -1.69, 41.3], [-4.98, -3.55, 41.3], [-6.73, -3.89, 39.11], [-4.51, -1.92, 39.09], [-6.18, 6.76, 39.09], [-7.25, -0.97, 39.09], [-5.6, 8.41, 36.8], [-6.73, 0.64, 36.8], [-6.16, -2.27, 36.8], [-3.92, -0.33, 36.8], [-5.71, -0.57, 34.45], [-4.43, 7.15, 34.53], [-2.79, -1.65, 34.47], [-5.0, -3.5, 34.48], [-6.72, -3.89, 32.4], [-4.61, -1.7, 32.32], [-4.92, 1.09, 32.07], [-6.78, -0.75, 30.99], [-2.24, 9.06, 41.41], [-7.89, -2.55, 41.3], [-8.43, 0.25, 41.3], [-1.61, 6.16, 41.3], [-3.36, 5.82, 39.11], [-10.11, 0.02, 39.09], [-9.54, -2.95, 39.09], [-3.89, 8.74, 39.09], [-8.97, -1.3, 36.8], [-3.36, 10.35, 36.8], [-2.8, 7.44, 36.8], [-9.53, 1.62, 36.8], [-2.24, 9.06, 34.42], [-7.92, -2.59, 34.48], [-8.45, 0.35, 34.53], [-1.65, 6.17, 34.48], [-3.32, 5.96, 32.31], [-9.39, -0.49, 32.16], [-10.57, 3.78, 32.17], [-4.72, 8.38, 32.17], [-1.12, 3.23, 41.41], [-9.01, 3.27, 41.3], [-7.31, -5.58, 41.3], [-0.49, 0.33, 41.3], [-2.24, -0.01, 39.11], [-8.99, -5.8, 39.09], [-10.66, 2.87, 39.09], [-2.77, 2.92, 39.09], [-10.09, 4.53, 36.8], [-2.24, 4.53, 36.8], [-1.68, 1.62, 36.8], [-8.41, -4.21, 36.8], [-1.13, 3.1, 34.45], [-9.0, 3.24, 34.47], [-7.25, -5.57, 34.48], [-0.57, 0.26, 34.53], [-2.15, -0.08, 32.31], [-0.45, 2.25, 31.0], [-9.66, -3.14, 32.32], [-2.96, 2.97, 32.09]], "largest_force_eV_per_A": 0.065}, "notes_on_the_results": {"warnings": ["The Fermi level has reached r²SCAN's own conduction band, whose carriers hold it back, so the barriers are less sure. The edges are read just behind the relaxed atoms.", "A negative barrier's size isn't reliable, since the edges were corrected after the charge had settled, and the k-mesh misses the band's extremum. It means that there is little or no barrier, and that the other is about the gap.", "The joined cell has rearranged, moving an atom of Rh in ThRh₃ by 1.3 Å, and another search could end elsewhere."]}, "run_times": ["structure search with the learned potential PET-MAD and D3 (227 atoms): 381 s on 16 vCPUs (AMD EPYC).", "r²SCAN+rVV10 potentials and edges of a bulk crystal in our DFT code (3 atoms): 4 s on 16 vCPUs (AMD EPYC).", "HSE06 band edges of a bulk crystal in our DFT code (3 atoms): 9 s on 16 vCPUs (AMD EPYC).", "r²SCAN+rVV10 relaxation of a slab in our DFT code, 3 runs (80 to 227 atoms): 114 to 2,766 s each on 16 vCPUs (Intel Xeon).", "r²SCAN+rVV10 single point of a slab in our DFT code (227 atoms): 1,151 s on 60 vCPUs (Intel Xeon).", "r²SCAN+rVV10 single point of a slab in our DFT code, 2 runs (80 to 147 atoms): 194 to 461 s each on 16 vCPUs (Intel Xeon)."]}